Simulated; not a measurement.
{"material": "Pm-3m Ba₃SnO(110) on P3₂21 SiO₂(10-10)", "family": "metals on semiconductors and insulators", "design": {"substrate": "SiO2", "film": "Ba3SnO", "fit": 1}, "method": "One abrupt interface between two stoichiometric slabs in vacuum, at 0 K, with the film strained to the substrate. Indices are on the axes of each space group's standard setting. Each crystal was relaxed beforehand in r²SCAN+rVV10 in VASP. The learned potential PET-MAD ranked its faces and endings, and with D3 chose the arrangement, and but for magnetic metals and some other magnets set the film's thinning and inner displacements and each slab's far face, which DFT holds as they are. r²SCAN+rVV10 in our DFT code (PAW, 480 eV, dipole correction) relaxed up to 6 Å on each side of the interface, and the same atoms of each slab alone, for up to three pairs of endings. The values are those of the pair whose joined cell has the lowest energy in that DFT, once their unlike far faces are allowed for. The joined cells have the same atoms, and what one far face costs more than another is taken from single points of the same method, on slabs as wide as one repeat of the ending, which have those far faces, as the potential relaxed them, under the same top. Band edges are those of the unstrained bulk crystals in HSE06, plus any spin–orbit shift, lined up by the atoms' potentials in each slab's middle, and followed to the interface along any field there.", "check_against_measurements": {"summary": "The barriers were compared with published measurements on 249 pairs, whatever face was measured and with a pair's two barriers related by its measured gap, and were 0.45 eV off for electrons and 0.53 for holes (root mean square), with the largest misses on wide gaps. Their differences between two substrates under one metal beat predicting none, though for electrons only narrowly without the gaps of over 5 eV, but those between two metals on one substrate didn't: they were 0.44 eV off against 0.38, though 70% of those measured at 0.2 eV or more had the right sign. The works were compared with those of 62 pairs, mostly from liquid drops on ceramics or glass and then raised by 28% (the median by which the solid metals' calculated surface energies exceed their liquids' measured surface tensions), and were 0.76 J/m² too high on average, most of all on nitrides, SiC and diamond, and their differences were worse than predicting none (1.04 against 0.54 J/m²). The dipole is unchecked. Where two metals' barriers were calculated to differ by 0.65 eV or more, the measured difference was typically a third of that, so a ranking of metals is the calculation's, and may not hold in real contacts. The 25 electron barriers that were calculated at 0.6 eV or less, with 1.5 eV or more for holes, were 0.5 eV too low on average. About a fifth of the library was added after this comparison: most of its magnets, ordered alloys and semimetals, every crystal of over 24 atoms, and those with Pr, Nd or a noble gas. Eleven electron barriers with those metals, seven of them Cr's, were then 0.77 eV off, or 0.43 without Cr on BN, which was 2.2 eV too low. Three more were stopped unfinished.", "properties": {"electron barrier": {"bar": "missed, with an error in a change of substrate of 0.63 eV, against a bar of 0.40 and 1.31 for predicting no change", "least_change_taken_as_resolved": "0.65 eV"}, "hole barrier": {"bar": "missed, with an error in a change of substrate of 0.80 eV, against a bar of 0.40 and 1.71 for predicting no change", "least_change_taken_as_resolved": "0.8 eV"}}, "failed": {"a barrier's change between two metals on one substrate": "an error of 0.44 eV, against a bar of 0.40 and 0.38 for predicting no change", "work of separation": "an error in a change of 1.04 J/m², against a bar of 0.45 and 0.54 for predicting no change"}}, "known_limit": "Against measurements of liquid metals on crystals with a gap, this method's works of separation did worse than predicting no change. They are those of ideal, clean faces, and can be many times the measured ones, above all on diamond, SiC and nitrides.", "warnings": ["Nothing tests how far the two crystals would react in time, or whether this interface could be grown. Other faces, endings or oxygen contents can give very different values."], "caution": "Some of these results are doubtful; see the notes after them.", "substrate": {"formula": "SiO2", "space_group": "P3_221", "lattice_lengths_A": [4.874, 4.874, 5.383], "face": "(10-10)", "cells_in_the_ending": 1, "outer_planes_before_relaxing": "O, Si at 0.6 Å, O at 1.1 Å, O at 1.7 Å", "on_the_relaxed_bare_face": "each element's outermost atom lies at a depth of 0.0 Å for O and 1.3 Å for Si", "hse06_gap_eV": 7.86, "r2scan_rvv10_gap_without_spin_orbit_coupling_eV": 6.59, "spin_orbit_coupling_included": false, "bare_ionisation_energy_eV": null, "bare_electron_affinity_eV": null}, "film": {"formula": "Ba3SnO", "space_group": "Pm-3m", "lattice_lengths_A": [5.438, 5.438, 5.438], "face": "(110)", "cells_in_the_ending": 1, "outer_planes_before_relaxing": "Ba, BaSnO at 1.9 Å (the cut goes through a plane of Ba₂, and leaves it partly filled, with Ba)", "on_the_relaxed_bare_face": "each element's outermost atom lies at a depth of 0.0 Å for Ba, 1.5 Å for O and 1.8 Å for Sn", "note": "The lattice lengths are the unstrained crystal's, and the bare levels the strained film's.", "bare_work_function_eV": 1.95}, "fit": "2 cells of Ba₃SnO(110) on 3 of SiO₂(10-10), with [001] along [0001], in 78.7 Å² and 165 atoms; the film is strained by −1.0% and −4.9% in the plane and +2.0% along its normal", "values": {"electron_barrier_eV": 2.51, "hole_barrier_eV": 5.35, "work_of_separation_J_per_m2": null, "shortest_distance_across_A": 2.09, "interface_dipole_eV": null}, "standard_errors": {}, "definitions": {"electron_barrier_eV": "The substrate's conduction edge less the Fermi level.", "hole_barrier_eV": "The Fermi level less the substrate's valence edge.", "work_of_separation_J_per_m2": "The energy to part the interface into two relaxed slabs, with the film still strained.", "shortest_distance_across_A": "The shortest distance between an atom of the substrate and one of the film.", "interface_dipole_eV": "How far joining raises the film's levels against the substrate's, from where a common vacuum level puts them."}, "search": ["SiO₂ ends, before relaxing and in one cell of its face, in O, Si at 0.6 Å, O at 1.1 Å, O at 1.7 Å", "Ba₃SnO ends, before relaxing and in one cell of its face, in Ba, BaSnO at 1.9 Å (the cut goes through a plane of Ba₂, and leaves it partly filled, with Ba)"], "other_endings": null, "bonding": "shortest distance across 2.09 Å (Sn–O, the film's atom first); contacts within 1.17 times their covalent radii and 0.7 Å of both atoms' shortest: Sn–O 1.3 per nm² at 2.09 Å, Ba–O 14.0 per nm² at 2.47–3.06 Å, Sn–Si 1.3 per nm² at 2.68 Å, Ba–Si 2.5 per nm² at 3.21–3.39 Å", "structure": {"cell_A": [[0.0, 5.383, 0.0], [-14.622, 0.0, 0.0], [0.0, 0.0, 46.08]], "symbols": "O O Si Si O O O Si O O O Si Si O O O Si O O O Si Si O O O Si O O O Si Si O O O Si O O O Si Si O O O Si O O O Si Si O O O Si O O O Si Si O O O Si O O O Si Si O O O Si O O O Si Si O O O Si O O O Si Si O O O Si O O O Si Si O O O Si O O O Si Si O O O Si O O O Si Si O O O Si O O O Si Si O O O Si O O O Si Si O O O Si O Ba Ba Sn O Ba Ba Ba Sn O Ba Ba Ba Sn O Ba Ba Ba Sn O Ba Ba Ba Sn O Ba Ba Ba Sn O Ba", "substrate_atoms": 135, "positions_from_the_learned_potential_A": [[-8.76, 3.95, 6.91], [-7.0, 0.76, 7.15], [-5.91, 1.58, 7.92], [-8.28, 5.16, 7.7], [-4.47, 1.03, 8.01], [-6.19, 2.8, 8.86], [-7.78, 4.86, 9.27], [-7.11, 3.59, 9.96], [-8.12, 2.47, 10.54], [-6.18, 4.16, 11.15], [-5.22, 1.18, 11.67], [-8.62, 1.8, 11.92], [-6.18, 0.0, 12.22], [-7.66, 0.6, 12.44], [-8.64, 2.98, 13.01], [-5.64, 4.78, 13.61], [-9.57, 3.59, 14.18], [-5.64, 2.4, 14.75], [-8.64, 4.19, 15.34], [-7.66, 1.19, 15.91], [-6.18, 1.79, 16.14], [-8.62, 0.0, 16.44], [-5.22, 0.6, 16.66], [-6.2, 2.98, 17.23], [-8.07, 4.78, 17.83], [-7.14, 3.59, 18.4], [-8.07, 2.4, 18.97], [-6.2, 4.19, 19.56], [-5.22, 1.19, 20.13], [-8.62, 1.79, 20.36], [-6.18, 0.0, 20.66], [-7.66, 0.6, 20.88], [-8.64, 2.98, 21.45], [-5.62, 4.79, 22.06], [-9.6, 3.59, 22.58], [-5.65, 2.55, 23.41], [-8.68, 4.04, 23.84], [-7.57, 1.02, 24.25], [-6.23, 1.79, 24.7], [-8.59, 5.31, 24.82], [-5.13, 0.66, 25.18], [-6.56, 2.67, 26.05], [-8.14, 4.82, 26.31], [-7.64, 3.42, 27.15], [-8.94, 2.55, 27.43], [-3.89, 3.95, 6.91], [-2.12, 0.76, 7.15], [-1.04, 1.58, 7.92], [-3.41, 5.16, 7.7], [-14.22, 1.03, 8.01], [-1.32, 2.8, 8.86], [-2.9, 4.86, 9.27], [-2.24, 3.59, 9.96], [-3.25, 2.47, 10.54], [-1.3, 4.16, 11.15], [-0.34, 1.18, 11.67], [-3.75, 1.8, 11.92], [-1.31, 0.0, 12.22], [-2.78, 0.6, 12.44], [-3.77, 2.98, 13.01], [-0.76, 4.78, 13.61], [-4.7, 3.59, 14.18], [-0.76, 2.4, 14.75], [-3.77, 4.19, 15.34], [-2.78, 1.19, 15.91], [-1.31, 1.79, 16.14], [-3.74, 0.0, 16.44], [-0.35, 0.6, 16.66], [-1.33, 2.98, 17.23], [-3.2, 4.78, 17.83], [-2.26, 3.59, 18.4], [-3.2, 2.4, 18.97], [-1.33, 4.19, 19.56], [-0.35, 1.19, 20.13], [-3.74, 1.79, 20.36], [-1.31, 0.0, 20.66], [-2.78, 0.6, 20.88], [-3.77, 2.98, 21.45], [-0.76, 4.8, 22.06], [-4.68, 3.61, 22.64], [-0.84, 2.35, 23.05], [-3.73, 4.2, 23.8], [-2.79, 1.24, 24.22], [-1.31, 1.81, 24.49], [-3.63, 0.04, 24.84], [-0.34, 0.63, 25.03], [-1.38, 3.0, 25.57], [-2.98, 4.97, 26.26], [-2.16, 3.61, 26.86], [-3.36, 2.74, 27.47], [-13.64, 3.95, 6.91], [-11.87, 0.76, 7.15], [-10.78, 1.58, 7.92], [-13.15, 5.16, 7.7], [-9.34, 1.03, 8.01], [-11.06, 2.8, 8.86], [-12.65, 4.86, 9.27], [-11.99, 3.59, 9.96], [-13.0, 2.47, 10.54], [-11.05, 4.16, 11.15], [-10.09, 1.18, 11.67], [-13.49, 1.8, 11.92], [-11.05, 0.0, 12.22], [-12.53, 0.6, 12.44], [-13.51, 2.98, 13.01], [-10.51, 4.78, 13.61], [-14.45, 3.59, 14.18], [-10.51, 2.4, 14.75], [-13.51, 4.19, 15.34], [-12.53, 1.19, 15.91], [-11.05, 1.79, 16.14], [-13.49, 0.0, 16.44], [-10.09, 0.6, 16.66], [-11.08, 2.98, 17.23], [-12.95, 4.78, 17.83], [-12.01, 3.59, 18.4], [-12.95, 2.4, 18.97], [-11.08, 4.19, 19.56], [-10.09, 1.19, 20.13], [-13.49, 1.79, 20.36], [-11.05, 0.0, 20.66], [-12.53, 0.6, 20.88], [-13.51, 2.98, 21.45], [-10.46, 4.84, 22.06], [-14.5, 3.55, 22.58], [-10.63, 2.45, 23.08], [-13.64, 4.0, 23.86], [-12.55, 0.96, 24.01], [-11.19, 1.72, 24.37], [-13.53, 5.31, 24.78], [-10.07, 0.62, 24.91], [-11.48, 2.68, 25.64], [-12.86, 4.87, 26.19], [-12.24, 3.49, 26.92], [-13.46, 2.51, 27.39], [-13.04, 0.8, 39.17], [-10.52, 3.49, 37.92], [-6.95, 3.49, 37.44], [-11.0, 0.8, 37.71], [-8.81, 0.8, 35.86], [-12.36, 0.8, 35.5], [-7.07, 3.49, 33.72], [-10.73, 3.49, 33.73], [-7.07, 0.8, 33.72], [-12.88, 0.8, 31.24], [-9.08, 0.76, 31.94], [-10.23, 3.43, 29.69], [-6.81, 3.67, 29.71], [-10.8, 0.85, 30.08], [-10.68, 0.79, 27.5], [-5.73, 0.8, 39.17], [-3.21, 3.49, 37.92], [-14.26, 3.49, 37.44], [-3.69, 0.8, 37.71], [-1.5, 0.8, 35.86], [-5.05, 0.8, 35.5], [-14.38, 3.49, 33.72], [-3.42, 3.49, 33.73], [-14.38, 0.8, 33.72], [-5.51, 0.91, 31.58], [-1.81, 0.82, 31.9], [-3.27, 3.51, 29.91], [-0.13, 3.39, 28.75], [-3.54, 0.74, 30.15], [-5.01, 0.9, 27.85]], "relaxed_positions_A": [[-8.76, 3.95, 6.91], [-7.0, 0.76, 7.15], [-5.91, 1.58, 7.92], [-8.28, 5.16, 7.7], [-4.47, 1.03, 8.01], [-6.19, 2.8, 8.86], [-7.78, 4.86, 9.27], [-7.11, 3.59, 9.96], [-8.12, 2.47, 10.54], [-6.18, 4.16, 11.15], [-5.22, 1.18, 11.67], [-8.62, 1.8, 11.92], [-6.18, 0.0, 12.22], [-7.66, 0.6, 12.44], [-8.64, 2.98, 13.01], [-5.64, 4.78, 13.61], [-9.57, 3.59, 14.18], [-5.64, 2.4, 14.75], [-8.64, 4.19, 15.34], [-7.66, 1.19, 15.91], [-6.18, 1.79, 16.14], [-8.62, 0.0, 16.44], [-5.22, 0.6, 16.66], [-6.2, 2.98, 17.23], [-8.07, 4.78, 17.83], [-7.14, 3.59, 18.4], [-8.07, 2.4, 18.97], [-6.2, 4.19, 19.56], [-5.22, 1.19, 20.13], [-8.62, 1.79, 20.36], [-6.18, 0.0, 20.66], [-7.66, 0.6, 20.88], [-8.64, 2.98, 21.45], [-5.61, 4.79, 22.05], [-9.59, 3.58, 22.6], [-5.64, 2.55, 23.39], [-8.65, 4.05, 23.82], [-7.56, 1.04, 24.19], [-6.23, 1.8, 24.69], [-8.57, 5.33, 24.8], [-5.13, 0.66, 25.17], [-6.56, 2.69, 26.01], [-8.07, 4.87, 26.28], [-7.64, 3.44, 27.13], [-8.98, 2.61, 27.33], [-3.89, 3.95, 6.91], [-2.12, 0.76, 7.15], [-1.04, 1.58, 7.92], [-3.41, 5.16, 7.7], [-14.22, 1.03, 8.01], [-1.32, 2.8, 8.86], [-2.9, 4.86, 9.27], [-2.24, 3.59, 9.96], [-3.25, 2.47, 10.54], [-1.3, 4.16, 11.15], [-0.34, 1.18, 11.67], [-3.75, 1.8, 11.92], [-1.31, 0.0, 12.22], [-2.78, 0.6, 12.44], [-3.77, 2.98, 13.01], [-0.76, 4.78, 13.61], [-4.7, 3.59, 14.18], [-0.76, 2.4, 14.75], [-3.77, 4.19, 15.34], [-2.78, 1.19, 15.91], [-1.31, 1.79, 16.14], [-3.74, 0.0, 16.44], [-0.35, 0.6, 16.66], [-1.33, 2.98, 17.23], [-3.2, 4.78, 17.83], [-2.26, 3.59, 18.4], [-3.2, 2.4, 18.97], [-1.33, 4.19, 19.56], [-0.35, 1.19, 20.13], [-3.74, 1.79, 20.36], [-1.31, 0.0, 20.66], [-2.78, 0.6, 20.88], [-3.77, 2.98, 21.45], [-0.75, 4.79, 22.05], [-4.67, 3.61, 22.65], [-0.84, 2.34, 23.06], [-3.71, 4.22, 23.79], [-2.79, 1.24, 24.22], [-1.3, 1.81, 24.5], [-3.63, 0.05, 24.86], [-0.33, 0.63, 25.02], [-1.39, 3.01, 25.57], [-2.98, 4.97, 26.27], [-2.18, 3.59, 26.88], [-3.43, 2.74, 27.42], [-13.64, 3.95, 6.91], [-11.87, 0.76, 7.15], [-10.78, 1.58, 7.92], [-13.15, 5.16, 7.7], [-9.34, 1.03, 8.01], [-11.06, 2.8, 8.86], [-12.65, 4.86, 9.27], [-11.99, 3.59, 9.96], [-13.0, 2.47, 10.54], [-11.05, 4.16, 11.15], [-10.09, 1.18, 11.67], [-13.49, 1.8, 11.92], [-11.05, 0.0, 12.22], [-12.53, 0.6, 12.44], [-13.51, 2.98, 13.01], [-10.51, 4.78, 13.61], [-14.45, 3.59, 14.18], [-10.51, 2.4, 14.75], [-13.51, 4.19, 15.34], [-12.53, 1.19, 15.91], [-11.05, 1.79, 16.14], [-13.49, 0.0, 16.44], [-10.09, 0.6, 16.66], [-11.08, 2.98, 17.23], [-12.95, 4.78, 17.83], [-12.01, 3.59, 18.4], [-12.95, 2.4, 18.97], [-11.08, 4.19, 19.56], [-10.09, 1.19, 20.13], [-13.49, 1.79, 20.36], [-11.05, 0.0, 20.66], [-12.53, 0.6, 20.88], [-13.51, 2.98, 21.45], [-10.46, 4.83, 22.05], [-14.5, 3.54, 22.59], [-10.63, 2.45, 23.1], [-13.63, 4.0, 23.86], [-12.54, 0.94, 24.0], [-11.19, 1.71, 24.4], [-13.52, 5.31, 24.81], [-10.06, 0.61, 24.89], [-11.49, 2.64, 25.68], [-12.83, 4.86, 26.2], [-12.26, 3.46, 26.98], [-13.48, 2.46, 27.41], [-13.08, 0.84, 39.11], [-10.56, 3.53, 37.86], [-6.98, 3.53, 37.38], [-11.03, 0.84, 37.65], [-8.85, 0.84, 35.8], [-12.4, 0.83, 35.44], [-7.11, 3.53, 33.66], [-10.76, 3.53, 33.67], [-7.1, 0.84, 33.66], [-12.96, 0.89, 31.11], [-9.14, 0.79, 31.91], [-10.31, 3.45, 29.76], [-6.86, 3.68, 29.68], [-10.83, 0.85, 30.05], [-10.58, 0.73, 27.51], [-5.77, 0.84, 39.11], [-3.24, 3.53, 37.86], [-14.29, 3.53, 37.38], [-3.72, 0.84, 37.65], [-1.54, 0.84, 35.8], [-5.09, 0.83, 35.44], [-14.42, 3.53, 33.66], [-3.45, 3.53, 33.67], [-14.42, 0.84, 33.66], [-5.54, 0.95, 31.56], [-1.82, 0.85, 31.81], [-3.3, 3.54, 29.89], [-0.2, 3.17, 28.85], [-3.62, 0.79, 30.1], [-5.07, 0.9, 27.87]], "largest_force_eV_per_A": 0.077}, "notes_on_the_results": {"warnings": ["Alone, the slab of SiO₂ has states deep in its gap, as a face that isn't fully reconstructed does. Its bare levels, the dipole and the work may therefore be far from a real surface's, and so may the line-up where the crystals hardly bond.", "Ba₃SnO has few states at its Fermi level, which its faces, strain or doping can therefore move, and it's calculated without spin–orbit coupling.", "The joined cell has rearranged, moving an atom of Ba in Ba₃SnO by 2.0 Å, and another search could end elsewhere.", "Alone, the slab of SiO₂ has rearranged, moving an atom of Si by 1.7 Å. Its bare levels are that slab's, and the work is measured against it.", "In the joined cell, through much of the slab of Ba₃SnO, some distances between neighbours have changed by about 0.4 Å beyond any strain, so it may no longer have the structure that is named.", "The comparison with measurements ranked the pairs of endings by their works of separation less the learned potential's costs of cutting their faces, and wasn't repeated with this ranking."], "why_null": "Values of bare_ionisation_energy_eV, bare_electron_affinity_eV, work_of_separation_J_per_m2, interface_dipole_eV and other_endings that aren't known to be sound are left out."}, "run_times": ["structure search with the learned potential PET-MAD and D3 (165 atoms): 732 s on 16 vCPUs (AMD EPYC).", "r²SCAN+rVV10 potentials and edges of a bulk crystal in our DFT code (9 atoms): 8 s on 16 vCPUs (AMD EPYC).", "HSE06 band edges of a bulk crystal in our DFT code (9 atoms): 16 s on 16 vCPUs (AMD EPYC).", "r²SCAN+rVV10 relaxation of a slab in our DFT code, 3 runs (135 to 165 atoms): 167 to 1,181 s each on 16 vCPUs (AMD EPYC, Intel Xeon).", "r²SCAN+rVV10 single point of a slab in our DFT code, 3 runs (135 to 165 atoms): 174 to 287 s each on 60 vCPUs (Intel Xeon).", "r²SCAN+rVV10 relaxation of a slab in our DFT code, 2 runs (30 to 165 atoms): 101 to 3,374 s each on 16 vCPUs (AMD EPYC).", "r²SCAN+rVV10 single point of a slab in our DFT code (30 atoms): 236 s on 16 vCPUs (AMD EPYC).", "r²SCAN+rVV10 single point of a slab in our DFT code (165 atoms): 1,427 s on 60 vCPUs (Intel Xeon).", "r²SCAN+rVV10 single points of two or three slabs that differ in their far faces, for the ranking, in our DFT code (45 to 54 atoms): 67 s on 16 vCPUs (Intel Xeon).", "HSE06 band edges of SiO₂, at listed points and over the zone, in our DFT code (9 atoms): 8 s on 16 vCPUs (AMD EPYC)."]}